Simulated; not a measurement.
{"material": "P6₃/mcm Nb₅N₆(10-12) on R-3c AlF₃(01-12)", "family": "metals on semiconductors and insulators", "design": {"substrate": "AlF3", "film": "Nb5N6", "fit": 1}, "method": "One abrupt interface between two stoichiometric slabs in vacuum, at 0 K, with the film strained to the substrate. Indices are on the axes of each space group's standard setting. Each crystal was relaxed beforehand in r²SCAN+rVV10 in VASP. The learned potential PET-MAD ranked its faces and endings, and with D3 chose the arrangement, and but for magnetic metals and some other magnets set the film's thinning and inner displacements and each slab's far face, which DFT holds as they are. r²SCAN+rVV10 in our DFT code (PAW, 480 eV, dipole correction) relaxed up to 6 Å on each side of the interface, and the same atoms of each slab alone, for up to three pairs of endings. The values are those of the pair with the highest work of separation less the cost of its two cuts, which is the potential's less what the bare slabs gain in DFT. Band edges are those of the unstrained bulk crystals in HSE06, plus any spin–orbit shift from r²SCAN in VASP, lined up by the atoms' potentials in each slab's middle, and followed to the interface along any field there.", "check_against_measurements": {"summary": "The barriers were compared with published measurements on 249 pairs, whatever face was measured and with a pair's two barriers related by its measured gap, and were 0.45 eV off for electrons and 0.53 for holes (root mean square), with the largest misses on wide gaps. Their differences between two substrates under one metal beat predicting none, though for electrons only narrowly without the gaps of over 5 eV, but those between two metals on one substrate didn't: they were 0.44 eV off against 0.38, though 70% of those measured at 0.2 eV or more had the right sign. The works were compared with those of 62 pairs, mostly from liquid drops on ceramics or glass and then raised by 28% (the median by which the solid metals' calculated surface energies exceed their liquids' measured surface tensions), and were 0.76 J/m² too high on average, most of all on nitrides, SiC and diamond, and their differences were worse than predicting none (1.04 against 0.54 J/m²). The dipole is unchecked. Where two metals' barriers were calculated to differ by 0.65 eV or more, the measured difference was typically a third of that, so a ranking of metals is the calculation's, and may not hold in real contacts. The 25 electron barriers that were calculated at 0.6 eV or less, with 1.5 eV or more for holes, were 0.5 eV too low on average. About a fifth of the library was added after this comparison: most of its magnets, ordered alloys and semimetals, every crystal of over 24 atoms, and those with Pr, Nd or a noble gas. Eleven electron barriers with those metals, seven of them Cr's, were then 0.77 eV off, or 0.43 without Cr on BN, which was 2.2 eV too low. Three more were stopped unfinished.", "properties": {"electron barrier": {"bar": "missed, with an error in a change of substrate of 0.63 eV, against a bar of 0.40 and 1.31 for predicting no change", "least_change_taken_as_resolved": "0.65 eV"}, "hole barrier": {"bar": "missed, with an error in a change of substrate of 0.80 eV, against a bar of 0.40 and 1.71 for predicting no change", "least_change_taken_as_resolved": "0.8 eV"}}, "failed": {"a barrier's change between two metals on one substrate": "an error of 0.44 eV, against a bar of 0.40 and 0.38 for predicting no change", "work of separation": "an error in a change of 1.04 J/m², against a bar of 0.45 and 0.54 for predicting no change"}}, "known_limit": "Against measurements of liquid metals on crystals with a gap, this method's works of separation did worse than predicting no change. They are those of ideal, clean faces, and can be many times the measured ones, above all on diamond, SiC and nitrides. Our DFT code often warns that a k-mesh, which is shifted off Γ, lacks the crystal's symmetry. For 107 bulk crystals with that warning, the HSE06 gaps were within 0.1 eV of VASP's. Its effect on the slabs is untested.", "warnings": ["Nothing tests how far the two crystals would react in time, or whether this interface could be grown. Other faces, endings or oxygen contents can give very different values."], "caution": "Some of these results are doubtful; see the notes after them.", "substrate": {"formula": "AlF3", "space_group": "R-3c", "lattice_lengths_A": [4.795, 4.795, 12.48], "face": "(01-12)", "cells_in_the_ending": 1, "outer_planes_before_relaxing": "F, F₂ at 1.4 Å, Al₂ at 1.7 Å, F₂ at 2.1 Å (the cut goes through a plane of F₂, and leaves it partly filled, with F)", "on_the_relaxed_bare_face": "each element's outermost atom lies at a depth of 0.0 Å for F and 1.6 Å for Al", "hse06_gap_eV": 10.75, "r2scan_rvv10_gap_without_spin_orbit_coupling_eV": 9.22, "spin_orbit_coupling_included": false, "bare_ionisation_energy_eV": 13.55, "bare_electron_affinity_eV": 2.81}, "film": {"formula": "Nb5N6", "space_group": "P6_3/mcm", "lattice_lengths_A": [5.2, 5.2, 10.387], "face": "(10-12)", "cells_in_the_ending": 1, "outer_planes_before_relaxing": "Nb₂N₂, N₂ at 0.5 Å, Nb₂N₂ at 0.9 Å, Nb₂N₂ at 1.5 Å", "on_the_relaxed_bare_face": "each element's outermost atom lies at a depth of 0.0 Å for N and 0.5 Å for Nb", "note": "The lattice lengths are the unstrained crystal's, and the bare levels the strained film's.", "bare_work_function_eV": 3.53}, "fit": "1 cell of Nb₅N₆(10-12) on 3 of AlF₃(01-12), with [1-210] along [01-1-1], in 71.9 Å² and 232 atoms; the film is strained by +4.6% and −3.9% in the plane and −0.1% along its normal", "values": {"electron_barrier_eV": 3.2, "hole_barrier_eV": 7.54, "work_of_separation_J_per_m2": 0.98, "shortest_distance_across_A": 1.95, "interface_dipole_eV": -2.48}, "standard_errors": {}, "definitions": {"electron_barrier_eV": "The substrate's conduction edge less the Fermi level.", "hole_barrier_eV": "The Fermi level less the substrate's valence edge.", "work_of_separation_J_per_m2": "The energy to part the interface into two relaxed slabs, with the film still strained.", "shortest_distance_across_A": "The shortest distance between an atom of the substrate and one of the film.", "interface_dipole_eV": "How far joining raises the film's levels against the substrate's, from where a common vacuum level puts them."}, "search": ["the learned potential PET-MAD, with D3's dispersion, relaxed 32 placings, and has a work of separation of 1.05 J/m² for this one", "AlF₃ ends, before relaxing and in one cell of its face, in F, F₂ at 1.4 Å, Al₂ at 1.7 Å, F₂ at 2.1 Å (the cut goes through a plane of F₂, and leaves it partly filled, with F)", "Nb₅N₆ ends, before relaxing and in one cell of its face, in Nb₂N₂, N₂ at 0.5 Å, Nb₂N₂ at 0.9 Å, Nb₂N₂ at 1.5 Å"], "other_endings": [], "bonding": "shortest distance across 1.95 Å (N–Al, the film's atom first); contacts within 1.17 times their covalent radii and 0.7 Å of both atoms' shortest: N–Al 1.4 per nm² at 1.95 Å, Nb–F 7.0 per nm² at 2.14–2.45 Å, Nb–Al 1.4 per nm² at 2.92 Å", "structure": {"cell_A": [[0.0, 4.997, 0.0], [-14.385, 0.0, 0.0], [0.0, 0.0, 48.0]], "symbols": "F F F Al Al F F F F F F Al Al F F F F F F Al Al F F F F F F Al Al F F F F F F Al Al F F F F F F Al Al F F F F F F Al Al F F F F F F Al Al F F F F F F Al Al F F F F F F Al Al F F F F F F Al Al F F F F F F Al Al F F F F F F Al Al F F F F F F Al Al F F F F F F Al Al F F F F F F Al Al F F F F F F Al Al F F F F F F Al Al F F F N N Nb Nb N N Nb Nb N N Nb Nb N N Nb Nb N N Nb Nb N N N N Nb Nb N N Nb Nb N N Nb Nb N N Nb Nb N N Nb Nb N N N N Nb Nb N N Nb Nb N N Nb Nb N N Nb Nb N N Nb Nb N N N N Nb Nb N N Nb Nb N N Nb Nb N N Nb Nb N N Nb Nb N N", "substrate_atoms": 144, "positions_from_the_learned_potential_A": [[-5.28, 1.12, 6.77], [-8.07, 2.05, 8.15], [-8.48, 4.5, 8.1], [-4.76, 0.99, 8.35], [-7.2, 3.46, 8.7], [-6.16, 4.88, 8.82], [-5.74, 2.48, 8.86], [-7.74, 3.39, 10.35], [-9.12, 0.88, 10.21], [-5.76, 4.3, 11.65], [-6.24, 1.81, 11.65], [-7.19, 3.29, 12.05], [-4.79, 0.79, 11.97], [-8.63, 2.27, 12.36], [-8.15, 4.77, 12.36], [-5.28, 0.69, 13.74], [-6.71, 3.19, 13.74], [-8.15, 1.61, 15.12], [-8.63, 4.11, 15.12], [-4.8, 0.59, 15.47], [-7.19, 3.09, 15.47], [-6.24, 4.57, 15.82], [-5.75, 2.07, 15.82], [-7.68, 2.99, 17.2], [-9.11, 0.49, 17.2], [-5.75, 3.91, 18.58], [-6.24, 1.41, 18.58], [-7.19, 2.89, 18.93], [-4.8, 0.4, 18.93], [-8.63, 1.88, 19.28], [-8.15, 4.38, 19.28], [-5.28, 0.3, 20.66], [-6.71, 2.8, 20.66], [-8.13, 1.2, 22.02], [-8.65, 3.66, 22.02], [-4.81, 0.2, 22.46], [-7.18, 2.69, 22.36], [-6.26, 4.18, 22.78], [-5.74, 1.69, 22.78], [-7.62, 2.58, 24.16], [-9.0, 0.07, 23.99], [-5.83, 3.49, 25.84], [-6.27, 1.0, 25.89], [-7.31, 2.48, 25.91], [-9.62, 4.98, 25.57], [-8.84, 1.46, 26.01], [-8.29, 4.02, 26.18], [-7.5, 2.27, 27.67], [-0.48, 1.12, 6.77], [-3.28, 2.05, 8.15], [-3.69, 4.5, 8.1], [-14.35, 0.99, 8.35], [-2.4, 3.46, 8.7], [-1.37, 4.88, 8.82], [-0.94, 2.48, 8.86], [-2.94, 3.39, 10.35], [-4.33, 0.88, 10.21], [-0.96, 4.3, 11.65], [-1.44, 1.81, 11.65], [-2.39, 3.29, 12.05], [-14.38, 0.79, 11.97], [-3.84, 2.27, 12.36], [-3.35, 4.77, 12.36], [-0.48, 0.69, 13.74], [-1.91, 3.19, 13.74], [-3.35, 1.61, 15.12], [-3.84, 4.11, 15.12], [-0.0, 0.59, 15.47], [-2.4, 3.09, 15.47], [-1.44, 4.57, 15.82], [-0.96, 2.07, 15.82], [-2.88, 2.99, 17.2], [-4.31, 0.49, 17.2], [-0.96, 3.91, 18.58], [-1.44, 1.41, 18.58], [-2.4, 2.89, 18.93], [-0.0, 0.4, 18.93], [-3.84, 1.88, 19.28], [-3.35, 4.38, 19.28], [-0.48, 0.3, 20.66], [-1.91, 2.8, 20.66], [-3.34, 1.2, 22.15], [-3.82, 3.72, 22.19], [-14.35, 0.19, 22.3], [-2.37, 2.69, 22.42], [-1.39, 4.17, 22.78], [-0.91, 1.66, 22.77], [-2.81, 2.54, 24.23], [-4.47, 0.12, 24.35], [-0.9, 3.59, 25.36], [-1.37, 1.0, 25.62], [-2.28, 2.55, 25.97], [-4.78, 4.95, 26.21], [-3.69, 1.5, 26.52], [-3.27, 3.98, 26.28], [-1.39, 2.69, 27.54], [-10.07, 1.12, 6.77], [-12.87, 2.05, 8.15], [-13.28, 4.5, 8.1], [-9.56, 0.99, 8.35], [-11.99, 3.46, 8.7], [-10.96, 4.88, 8.82], [-10.54, 2.48, 8.86], [-12.53, 3.39, 10.35], [-13.92, 0.88, 10.21], [-10.55, 4.3, 11.65], [-11.03, 1.81, 11.65], [-11.98, 3.29, 12.05], [-9.58, 0.79, 11.97], [-13.43, 2.27, 12.36], [-12.94, 4.77, 12.36], [-10.07, 0.69, 13.74], [-11.5, 3.19, 13.74], [-12.94, 1.61, 15.12], [-13.43, 4.11, 15.12], [-9.59, 0.59, 15.47], [-11.99, 3.09, 15.47], [-11.03, 4.57, 15.82], [-10.55, 2.07, 15.82], [-12.47, 2.99, 17.2], [-13.9, 0.49, 17.2], [-10.55, 3.91, 18.58], [-11.03, 1.41, 18.58], [-11.99, 2.89, 18.93], [-9.59, 0.4, 18.93], [-13.43, 1.88, 19.28], [-12.94, 4.38, 19.28], [-10.07, 0.3, 20.66], [-11.5, 2.8, 20.66], [-12.9, 1.2, 21.97], [-13.42, 3.68, 22.03], [-9.57, 0.18, 22.3], [-11.97, 2.68, 22.36], [-11.02, 4.17, 22.76], [-10.53, 1.65, 22.78], [-12.5, 2.55, 24.14], [-13.71, 0.15, 24.0], [-10.58, 3.52, 25.34], [-11.13, 0.9, 25.56], [-11.99, 2.48, 25.86], [-14.3, 0.03, 25.59], [-13.44, 1.44, 26.25], [-13.05, 3.95, 26.22], [-11.28, 2.65, 27.44], [-5.99, 2.2, 41.23], [-13.18, 2.64, 41.23], [-4.06, 2.8, 40.86], [-11.25, 2.04, 40.86], [-2.02, 1.94, 40.87], [-9.21, 2.9, 40.86], [-7.31, 3.45, 40.46], [-0.12, 1.39, 40.47], [-12.09, 0.32, 40.33], [-4.89, 4.52, 40.33], [-10.11, 4.54, 39.85], [-2.92, 0.31, 39.85], [-0.84, 4.54, 39.73], [-8.03, 0.3, 39.73], [-5.9, 1.01, 39.52], [-13.1, 3.84, 39.52], [-11.22, 2.83, 39.04], [-4.03, 2.01, 39.04], [-9.14, 1.98, 38.82], [-1.95, 2.86, 38.82], [-7.11, 2.79, 38.65], [-14.31, 2.04, 38.65], [-2.91, 4.54, 37.92], [-10.1, 0.3, 37.92], [-0.87, 0.34, 37.65], [-8.06, 4.5, 37.65], [-13.22, 4.45, 37.44], [-6.03, 0.39, 37.44], [-4.01, 1.2, 37.13], [-11.2, 3.64, 37.13], [-9.14, 2.84, 36.83], [-1.95, 2.0, 36.83], [-7.06, 2.05, 36.56], [-14.25, 2.79, 36.56], [-12.18, 2.0, 36.26], [-4.99, 2.84, 36.26], [-2.96, 3.64, 35.99], [-10.16, 1.21, 35.99], [-8.13, 0.39, 35.69], [-0.92, 4.46, 35.69], [-6.06, 4.5, 35.46], [-13.25, 0.34, 35.47], [-4.02, 0.33, 35.19], [-11.23, 4.52, 35.2], [-14.24, 2.01, 34.53], [-7.04, 2.82, 34.53], [-12.2, 2.84, 34.26], [-5.01, 2.0, 34.26], [-10.14, 1.95, 34.03], [-2.96, 2.89, 34.03], [-0.93, 3.69, 33.74], [-8.12, 1.14, 33.75], [-6.09, 0.34, 33.46], [-13.28, 4.49, 33.46], [-4.01, 4.55, 33.16], [-11.2, 0.29, 33.16], [-9.11, 4.51, 32.89], [-1.94, 0.33, 32.89], [-14.28, 1.13, 32.62], [-7.05, 3.7, 32.58], [-5.04, 2.89, 32.29], [-12.24, 1.95, 32.3], [-3.03, 1.99, 32.07], [-10.19, 2.85, 32.08], [-1.0, 2.78, 31.8], [-8.16, 2.06, 31.81], [-11.13, 4.55, 31.1], [-3.96, 0.28, 31.06], [-9.12, 0.39, 30.91], [-1.95, 4.45, 30.9], [-7.04, 4.53, 30.69], [-14.27, 0.32, 30.67], [-12.4, 1.32, 30.25], [-5.17, 3.52, 30.25], [-3.08, 2.77, 30.01], [-10.24, 2.06, 30.03], [-1.02, 2.0, 29.84], [-8.11, 2.85, 29.86], [-6.01, 1.94, 29.63], [-13.37, 2.76, 29.43], [-10.94, 3.86, 29.25], [-3.8, 0.97, 29.24], [-1.91, 0.31, 28.87], [-9.09, 4.53, 28.86], [-14.25, 4.45, 28.9], [-6.97, 0.36, 28.88], [-12.35, 0.11, 28.64], [-5.09, 4.81, 28.16]], "relaxed_positions_A": [[-5.28, 1.12, 6.77], [-8.07, 2.05, 8.15], [-8.48, 4.5, 8.1], [-4.76, 0.99, 8.35], [-7.2, 3.46, 8.7], [-6.16, 4.88, 8.82], [-5.74, 2.48, 8.86], [-7.74, 3.39, 10.35], [-9.12, 0.88, 10.21], [-5.76, 4.3, 11.65], [-6.24, 1.81, 11.65], [-7.19, 3.29, 12.05], [-4.79, 0.79, 11.97], [-8.63, 2.27, 12.36], [-8.15, 4.77, 12.36], [-5.28, 0.69, 13.74], [-6.71, 3.19, 13.74], [-8.15, 1.61, 15.12], [-8.63, 4.11, 15.12], [-4.8, 0.59, 15.47], [-7.19, 3.09, 15.47], [-6.24, 4.57, 15.82], [-5.75, 2.07, 15.82], [-7.68, 2.99, 17.2], [-9.11, 0.49, 17.2], [-5.75, 3.91, 18.58], [-6.24, 1.41, 18.58], [-7.19, 2.89, 18.93], [-4.8, 0.4, 18.93], [-8.63, 1.88, 19.28], [-8.15, 4.38, 19.28], [-5.28, 0.3, 20.66], [-6.71, 2.8, 20.66], [-8.12, 1.21, 21.98], [-8.63, 3.68, 22.0], [-4.8, 0.2, 22.49], [-7.18, 2.7, 22.37], [-6.27, 4.19, 22.76], [-5.76, 1.69, 22.77], [-7.65, 2.61, 24.13], [-8.98, 0.1, 23.97], [-5.81, 3.51, 25.73], [-6.25, 1.04, 25.79], [-7.28, 2.51, 25.88], [-9.6, 4.99, 25.58], [-8.8, 1.47, 26.02], [-8.23, 4.07, 26.17], [-7.4, 2.36, 27.62], [-0.48, 1.12, 6.77], [-3.28, 2.05, 8.15], [-3.69, 4.5, 8.1], [-14.35, 0.99, 8.35], [-2.4, 3.46, 8.7], [-1.37, 4.88, 8.82], [-0.94, 2.48, 8.86], [-2.94, 3.39, 10.35], [-4.33, 0.88, 10.21], [-0.96, 4.3, 11.65], [-1.44, 1.81, 11.65], [-2.39, 3.29, 12.05], [-14.38, 0.79, 11.97], [-3.84, 2.27, 12.36], [-3.35, 4.77, 12.36], [-0.48, 0.69, 13.74], [-1.91, 3.19, 13.74], [-3.35, 1.61, 15.12], [-3.84, 4.11, 15.12], [0.0, 0.59, 15.47], [-2.4, 3.09, 15.47], [-1.44, 4.57, 15.82], [-0.96, 2.07, 15.82], [-2.88, 2.99, 17.2], [-4.31, 0.49, 17.2], [-0.96, 3.91, 18.58], [-1.44, 1.41, 18.58], [-2.4, 2.89, 18.93], [0.0, 0.4, 18.93], [-3.84, 1.88, 19.28], [-3.35, 4.38, 19.28], [-0.48, 0.3, 20.66], [-1.91, 2.8, 20.66], [-3.37, 1.22, 22.11], [-3.85, 3.72, 22.14], [-14.38, 0.21, 22.39], [-2.4, 2.7, 22.44], [-1.44, 4.19, 22.74], [-0.94, 1.7, 22.72], [-2.85, 2.57, 24.2], [-4.43, 0.14, 24.3], [-0.9, 3.57, 25.38], [-1.41, 1.05, 25.6], [-2.27, 2.56, 25.94], [-4.78, 4.97, 26.18], [-3.71, 1.52, 26.5], [-3.29, 3.98, 26.25], [-1.47, 2.74, 27.61], [-10.07, 1.12, 6.77], [-12.87, 2.05, 8.15], [-13.28, 4.5, 8.1], [-9.56, 0.99, 8.35], [-11.99, 3.46, 8.7], [-10.96, 4.88, 8.82], [-10.54, 2.48, 8.86], [-12.53, 3.39, 10.35], [-13.92, 0.88, 10.21], [-10.55, 4.3, 11.65], [-11.03, 1.81, 11.65], [-11.98, 3.29, 12.05], [-9.58, 0.79, 11.97], [-13.43, 2.27, 12.36], [-12.94, 4.77, 12.36], [-10.07, 0.69, 13.74], [-11.5, 3.19, 13.74], [-12.94, 1.61, 15.12], [-13.43, 4.11, 15.12], [-9.59, 0.59, 15.47], [-11.99, 3.09, 15.47], [-11.03, 4.57, 15.82], [-10.55, 2.07, 15.82], [-12.47, 2.99, 17.2], [-13.9, 0.49, 17.2], [-10.55, 3.91, 18.58], [-11.03, 1.41, 18.58], [-11.99, 2.89, 18.93], [-9.59, 0.4, 18.93], [-13.43, 1.88, 19.28], [-12.94, 4.38, 19.28], [-10.07, 0.3, 20.66], [-11.5, 2.8, 20.66], [-12.93, 1.21, 21.98], [-13.42, 3.72, 22.06], [-9.57, 0.19, 22.31], [-11.98, 2.68, 22.36], [-11.0, 4.17, 22.73], [-10.52, 1.67, 22.72], [-12.43, 2.52, 24.07], [-13.9, 0.19, 24.11], [-10.47, 3.49, 25.31], [-11.07, 0.92, 25.49], [-11.95, 2.5, 25.79], [-14.32, 0.04, 25.89], [-13.39, 1.57, 26.19], [-12.83, 4.01, 25.99], [-11.25, 2.58, 27.39], [-6.21, 2.14, 41.19], [-13.41, 2.58, 41.19], [-4.29, 2.74, 40.82], [-11.48, 1.98, 40.82], [-2.25, 1.88, 40.83], [-9.44, 2.84, 40.82], [-7.53, 3.39, 40.42], [-0.34, 1.33, 40.43], [-12.32, 0.27, 40.29], [-5.12, 4.46, 40.29], [-10.33, 4.48, 39.81], [-3.14, 0.25, 39.81], [-1.06, 4.48, 39.69], [-8.25, 0.24, 39.69], [-6.13, 0.95, 39.48], [-13.32, 3.78, 39.48], [-11.44, 2.78, 39.0], [-4.25, 1.95, 39.0], [-9.36, 1.92, 38.78], [-2.17, 2.8, 38.78], [-7.34, 2.74, 38.61], [-14.53, 1.99, 38.61], [-3.13, 4.48, 37.88], [-10.32, 0.25, 37.88], [-1.09, 0.28, 37.61], [-8.28, 4.44, 37.61], [-13.45, 4.39, 37.4], [-6.26, 0.34, 37.4], [-4.24, 1.14, 37.09], [-11.42, 3.58, 37.09], [-9.37, 2.78, 36.79], [-2.18, 1.95, 36.79], [-7.29, 1.99, 36.52], [-14.48, 2.73, 36.52], [-12.41, 1.94, 36.22], [-5.21, 2.78, 36.22], [-3.19, 3.58, 35.95], [-10.39, 1.15, 35.95], [-8.35, 0.33, 35.65], [-1.14, 4.4, 35.65], [-6.29, 4.44, 35.42], [-13.48, 0.28, 35.43], [-4.25, 0.28, 35.15], [-11.45, 4.46, 35.16], [-14.47, 1.95, 34.49], [-7.26, 2.76, 34.49], [-12.42, 2.78, 34.22], [-5.23, 1.95, 34.22], [-10.36, 1.9, 33.99], [-3.18, 2.83, 33.99], [-1.18, 3.61, 33.72], [-8.36, 1.12, 33.73], [-6.33, 0.28, 33.41], [-13.52, 4.45, 33.41], [-4.21, 4.51, 33.11], [-11.41, 0.23, 33.11], [-9.28, 4.46, 32.85], [-2.07, 0.27, 32.85], [-14.39, 1.14, 32.52], [-7.18, 3.6, 32.47], [-5.22, 2.84, 32.23], [-12.44, 1.91, 32.22], [-3.18, 1.95, 32.03], [-10.38, 2.79, 32.03], [-1.14, 2.74, 31.76], [-8.35, 1.99, 31.78], [-11.3, 4.5, 31.04], [-4.1, 0.24, 31.03], [-9.31, 0.34, 30.87], [-2.1, 4.42, 30.85], [-7.23, 4.49, 30.67], [-14.42, 0.3, 30.6], [-12.56, 1.23, 30.13], [-5.36, 3.53, 30.17], [-3.21, 2.75, 29.98], [-10.4, 2.0, 30.0], [-1.12, 1.99, 29.79], [-8.25, 2.77, 29.82], [-6.16, 1.88, 29.65], [-13.48, 2.72, 29.32], [-11.11, 3.79, 29.15], [-3.92, 0.97, 29.19], [-2.05, 0.33, 28.85], [-9.24, 4.45, 28.85], [-14.45, 4.37, 28.74], [-7.09, 0.26, 28.84], [-12.45, 0.08, 28.5], [-5.17, 4.84, 28.09]], "largest_force_eV_per_A": 0.114}, "notes_on_the_results": {"warnings": ["AlF₃'s bare levels, and so the dipole, are those of its partly filled plane, and may be far from a real surface's. So may the line-up, where the crystals hardly bond."]}, "run_times": ["structure search with the learned potential PET-MAD and D3 (232 atoms): 715 s on 16 vCPUs (Intel Xeon).", "r²SCAN+rVV10 potentials and edges of a bulk crystal in our DFT code (8 atoms): 9 s on 16 vCPUs (AMD EPYC).", "HSE06 band edges of a bulk crystal in our DFT code (8 atoms): 10 s on 16 vCPUs (Intel Xeon).", "r²SCAN+rVV10 relaxation of a slab in our DFT code, 4 runs (88 to 232 atoms): 337 to 2,449 s each on 16 vCPUs (AMD EPYC, Intel Xeon).", "r²SCAN+rVV10 single point of a slab in our DFT code, 3 runs (88 to 232 atoms): 54 to 643 s each on 16 vCPUs (AMD EPYC, Intel Xeon)."]}